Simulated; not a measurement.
{"formula": "Zr2Nb2Pd", "space_group": "I4/mmm", "property": "Bader charges", "method": {"name": "r²SCAN, with Bader's analysis of the density", "program": "our DFT code", "known_error": "In our tests on over 100 crystals, our DFT code's and VASP's mean charges of an element differed by 0.01 e in the median, and by about 0.3 e at most, in perchlorates, where our DFT code's match a calculation with all the electrons."}, "notes": ["A Bader charge is not an oxidation state: in a salt it's usually smaller, and in an alloy it also counts how the atoms share the space.", "Our own script averages the atoms' charges, and gives any maximum of the density on a bond between two like atoms of a non-metal or metalloid to those atoms.", "Electrons between the atoms, as in an electride, count as an atom's unless the density has a maximum there."], "structure": {"cell": {"a": 3.364, "c": 16.833}, "sites": [["Zr", "4e", 0, 0, 0.4003], ["Nb", "4e", 0, 0, 0.2053], ["Pd", "2a", 0, 0, 0]], "relaxed_in": "r²SCAN", "starting_structure": "a guess, made by putting other elements into another crystal's structure, and relaxing or resizing it with learned potentials"}, "values": {"mean_charges_e": {"Zr": 1.1, "Nb": -0.33, "Pd": -1.52}, "mean_basin_volumes_Å3": {"Zr": 16.0, "Nb": 20.0, "Pd": 23.3}}, "ground_state": {"method": "r²SCAN", "program": "our DFT code", "energy_above_hull_meV_per_atom": 0, "magnetic_order": "none"}, "run_times": {"this_property": ["Our DFT code, r²SCAN single point with Bader charges (5 atoms, 1,125 k-points): 16 s on 4 vCPUs (AMD EPYC)."]}}